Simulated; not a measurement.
{"formula": "Ti2W3Si4", "space_group": "P2_1/c", "property": "plasma frequency and Fermi velocity", "method": {"name": "r²SCAN", "program": "The DFT code and BoltzTraP2 26.3.1", "known_error": "In our tests on 28 metals, its plasma frequencies missed the measured ones by 13% in the median and were mostly too high, most of all in the magnets Fe and FeSn, at 1.7 and 2.6 times the measured."}, "notes": ["BoltzTraP2 interpolated the bands from 1661 irreducible k-points. The sums over the Fermi surface are at 300 K, without spin–orbit coupling. The plasma frequency is Drude's, unscreened. All electrons are taken to have one mean free path λ, which isn't calculated. Correlations that make electrons heavier are left out."], "values": {"plasma_frequency_eV": 3.25, "rms_fermi_velocity_1e5_m_per_s": 3.18, "resistivity_times_mean_free_path_1e-16_ohm_m2": 15.8, "lowest_plasma_frequency_eV": 3.12, "highest_plasma_frequency_eV": 3.46, "resistivity_times_mean_free_path_along_best_axis_1e-16_ohm_m2": 14.6, "resistivity_times_mean_free_path_along_worst_axis_1e-16_ohm_m2": 16.5}, "structure": {"cell": {"a": 6.553, "b": 6.652, "c": 6.422, "beta": 109.26}, "sites": [["Ti", "4e", 0.3117, 0.1648, 0.4401], ["W", "2a", 0, 0, 0], ["W", "4e", 0.2544, 0.6696, 0.2519], ["Si", "4e", -0.0126, 0.6322, 0.8677], ["Si", "4e", 0.4198, 0.5353, 0.6457]], "relaxed_in": "r²SCAN", "starting_structure": "a guess, made by putting other elements into a known structure and scaling its cell"}, "ground_state": {"method": "r²SCAN", "program": "dft", "energy_above_hull_meV_per_atom": 75, "magnetic_order": "none"}, "notes_on_the_results": {"notes": ["The plasma frequency is 3.46 eV at 7° from c, 3.14 along b and 3.12 at 7° from the normal to the bc plane, with a root mean square of 3.25. On their own k-mesh, these sums have 0.59 states per eV and atom at the Fermi level.", "The resistivity times λ is 14.6 × 10⁻¹⁶ Ω m² at 6° from c and 16.5 across that direction, with a harmonic mean of 15.8."]}, "run_times": {"this_property": ["r²SCAN single point with band energies, 8 runs (18 atoms, 180 k-points): from 13 s (bands at 90 k-points) to 44 s (bands at 584 k-points) on 16 vCPUs, summing to 4.0 min.", "BoltzTraP2, band interpolation and Boltzmann transport, 4 runs (18 atoms, 10 bands): from 2 s (90 irreducible k-points) to 11 s (1,661 irreducible k-points) on 4 vCPUs (AMD EPYC), summing to 18 s.", "Together these used 65 vCPU-minutes."]}}